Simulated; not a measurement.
{"material": "P6₃/mmc Tm(0001) on R-3m B₆P(0001)", "family": "metals on semiconductors and insulators", "design": {"substrate": "B6P", "film": "Tm", "fit": 1}, "method": "One abrupt interface between two stoichiometric slabs in vacuum, at 0 K, with the film strained to the substrate. Indices are on the axes of each space group's standard setting. Each crystal was relaxed beforehand in r²SCAN+rVV10 in VASP. The learned potential PET-MAD ranked its faces and endings, and with D3 chose the arrangement, and but for magnetic metals and some other magnets set the film's thinning and inner displacements and each slab's far face, which DFT holds as they are. r²SCAN+rVV10 in our DFT code (PAW, 480 eV, dipole correction) relaxed up to 6 Å on each side of the interface, and the same atoms of each slab alone, for up to three pairs of endings. The values are those of the pair with the highest work of separation less the cost of its two cuts, which is the potential's less what the bare slabs gain in DFT. Band edges are those of the unstrained bulk crystals in HSE06, plus any spin–orbit shift from r²SCAN in VASP, lined up by the atoms' potentials in each slab's middle, and followed to the interface along any field there.", "check_against_measurements": {"summary": "The barriers were compared with published measurements on 249 pairs, whatever face was measured and with a pair's two barriers related by its measured gap, and were 0.45 eV off for electrons and 0.53 for holes (root mean square), with the largest misses on wide gaps. Their differences between two substrates under one metal beat predicting none, though for electrons only narrowly without the gaps of over 5 eV, but those between two metals on one substrate didn't: they were 0.44 eV off against 0.38, though 70% of those measured at 0.2 eV or more had the right sign. The works were compared with those of 62 pairs, mostly from liquid drops on ceramics or glass and then raised by 28% (the median by which the solid metals' calculated surface energies exceed their liquids' measured surface tensions), and were 0.76 J/m² too high on average, most of all on nitrides, SiC and diamond, and their differences were worse than predicting none (1.04 against 0.54 J/m²). The dipole is unchecked. Where two metals' barriers were calculated to differ by 0.65 eV or more, the measured difference was typically a third of that, so a ranking of metals is the calculation's, and may not hold in real contacts. The 25 electron barriers that were calculated at 0.6 eV or less, with 1.5 eV or more for holes, were 0.5 eV too low on average. About a fifth of the library was added after this comparison: most of its magnets, ordered alloys and semimetals, every crystal of over 24 atoms, and those with Pr, Nd or a noble gas. Eleven electron barriers with those metals, seven of them Cr's, were then 0.77 eV off, or 0.43 without Cr on BN, which was 2.2 eV too low. Three more were stopped unfinished.", "properties": {"electron barrier": {"bar": "missed, with an error in a change of substrate of 0.63 eV, against a bar of 0.40 and 1.31 for predicting no change", "least_change_taken_as_resolved": "0.65 eV"}, "hole barrier": {"bar": "missed, with an error in a change of substrate of 0.80 eV, against a bar of 0.40 and 1.71 for predicting no change", "least_change_taken_as_resolved": "0.8 eV"}}, "failed": {"a barrier's change between two metals on one substrate": "an error of 0.44 eV, against a bar of 0.40 and 0.38 for predicting no change", "work of separation": "an error in a change of 1.04 J/m², against a bar of 0.45 and 0.54 for predicting no change"}}, "known_limit": "Against measurements of liquid metals on crystals with a gap, this method's works of separation did worse than predicting no change. They are those of ideal, clean faces, and can be many times the measured ones, above all on diamond, SiC and nitrides. Where our DFT code holds a lanthanide's 4f shell in the core, it uses pslibrary's PAW files with an added f projector. That projector was set by agreement with VASP, so a repeat in VASP isn't wholly independent.", "warnings": ["The 4f electrons of Tm are held in the core, as for a trivalent atom, by pslibrary's PAW files with an added f projector that was set by agreement with VASP.", "Nothing tests how far the two crystals would react in time, or whether this interface could be grown. Other faces, endings or oxygen contents can give very different values."], "substrate": {"formula": "B6P", "space_group": "R-3m", "lattice_lengths_A": [5.972, 5.972, 11.814], "face": "(0001)", "cells_in_the_ending": 1, "outer_planes_before_relaxing": "B₃, P at 0.5 Å, B₃ at 1.1 Å, B₃ at 1.7 Å", "on_the_relaxed_bare_face": "each element's outermost atom lies at a depth of 0.0 Å for B and 0.2 Å for P", "hse06_gap_eV": 3.2, "r2scan_rvv10_gap_without_spin_orbit_coupling_eV": 2.64, "spin_orbit_coupling_included": false, "bare_ionisation_energy_eV": 6.99, "bare_electron_affinity_eV": 3.79}, "film": {"formula": "Tm", "space_group": "P6_3/mmc", "lattice_lengths_A": [3.548, 3.548, 5.491], "face": "(0001)", "cells_in_the_ending": 1, "outer_planes_before_relaxing": "Tm, Tm at 2.7 Å", "note": "The lattice lengths are the unstrained crystal's, and the bare levels the strained film's.", "bare_work_function_eV": 3.56}, "fit": "3 cells of Tm(0001) on 1 of B₆P(0001), with [01-10] along [11-20], in 30.9 Å² and 85 atoms; the film is strained by −2.8% and −2.8% in the plane and +2.5% along its normal", "values": {"electron_barrier_eV": 1.09, "hole_barrier_eV": 2.11, "work_of_separation_J_per_m2": 4.07, "shortest_distance_across_A": 2.39, "interface_dipole_eV": -1.32}, "standard_errors": {}, "definitions": {"electron_barrier_eV": "The substrate's conduction edge less the Fermi level.", "hole_barrier_eV": "The Fermi level less the substrate's valence edge.", "work_of_separation_J_per_m2": "The energy to part the interface into two relaxed slabs, with the film still strained.", "shortest_distance_across_A": "The shortest distance between an atom of the substrate and one of the film.", "interface_dipole_eV": "How far joining raises the film's levels against the substrate's, from where a common vacuum level puts them."}, "search": ["the learned potential PET-MAD, with D3's dispersion, relaxed 32 placings, and has a work of separation of 3.99 J/m² for this one", "B₆P ends, before relaxing and in one cell of its face, in B₃, P at 0.5 Å, B₃ at 1.1 Å, B₃ at 1.7 Å", "Tm ends, before relaxing and in one cell of its face, in Tm, Tm at 2.7 Å", "the potential has no spin, and was given Y in place of Tm"], "other_endings": [], "bonding": "shortest distance across 2.39 Å (Tm–B, the film's atom first); contacts within 1.17 times their covalent radii and 0.7 Å of both atoms' shortest: Tm–B 25.9 per nm² at 2.39–2.92 Å, Tm–P 6.5 per nm² at 2.70–3.19 Å", "structure": {"cell_A": [[5.972, 0.0, 0.0], [-2.986, 5.172, 0.0], [0.0, 0.0, 46.08]], "symbols": "B B B P B B B B B B P B B B B B B P B B B B B B P B B B B B B P B B B B B B P B B B B B B P B B B B B B P B B B B B B P B B B B B B P B B B Tm Tm Tm Tm Tm Tm Tm Tm Tm Tm Tm Tm Tm Tm Tm", "substrate_atoms": 70, "positions_from_the_learned_potential_A": [[-0.0, 0.94, 7.03], [2.18, 4.71, 7.02], [-2.18, 4.71, 7.02], [2.98, 1.72, 7.18], [2.99, 3.47, 7.91], [1.47, 0.85, 7.92], [4.5, 0.85, 7.92], [-0.0, 1.65, 8.58], [1.56, 4.35, 8.58], [-1.56, 4.35, 8.57], [-0.0, 3.45, 9.13], [2.99, 4.09, 9.61], [0.93, 0.54, 9.61], [5.04, 0.54, 9.62], [2.99, 2.81, 10.78], [2.04, 1.18, 10.78], [3.93, 1.18, 10.78], [0.0, 3.45, 11.35], [2.99, 0.11, 11.83], [4.38, 2.53, 11.83], [1.59, 2.53, 11.83], [2.99, 3.33, 12.5], [1.59, 0.92, 12.5], [4.38, 0.92, 12.5], [0.0, -0.0, 13.01], [2.99, 0.64, 13.55], [3.92, 2.27, 13.55], [2.05, 2.27, 13.55], [0.0, 4.53, 14.71], [-0.94, 2.91, 14.71], [0.94, 2.91, 14.71], [0.0, -0.0, 15.25], [0.0, 1.84, 15.76], [1.39, 4.25, 15.76], [-1.39, 4.25, 15.76], [0.0, 5.06, 16.44], [-1.39, 2.64, 16.44], [1.39, 2.64, 16.44], [2.99, 1.72, 16.95], [0.0, 2.37, 17.49], [0.94, 3.99, 17.49], [-0.94, 3.99, 17.49], [0.0, 1.08, 18.65], [2.05, 4.63, 18.65], [-2.05, 4.63, 18.65], [2.99, 1.72, 19.19], [2.99, 3.56, 19.7], [1.39, 0.81, 19.7], [4.58, 0.81, 19.7], [0.0, 1.61, 20.37], [1.59, 4.37, 20.37], [-1.59, 4.37, 20.37], [0.01, 3.45, 20.85], [2.98, 4.08, 21.41], [0.93, 0.54, 21.44], [5.02, 0.54, 21.41], [2.97, 2.79, 22.56], [2.04, 1.18, 22.61], [3.9, 1.18, 22.56], [0.01, 3.46, 23.09], [2.99, 0.11, 23.66], [4.4, 2.54, 23.56], [1.59, 2.55, 23.66], [3.02, 3.38, 24.24], [1.6, 0.94, 24.36], [4.42, 0.92, 24.25], [5.97, 0.0, 24.82], [3.04, 0.78, 25.37], [3.97, 2.29, 25.21], [2.19, 2.27, 25.37], [4.03, 2.26, 39.06], [5.03, 0.54, 36.21], [4.04, 2.27, 33.24], [5.04, 0.48, 30.24], [3.87, 2.3, 27.62], [1.05, 3.98, 39.06], [2.04, 2.26, 36.21], [1.05, 3.99, 33.24], [1.98, 2.3, 30.35], [1.03, 4.08, 26.86], [1.05, 0.53, 39.06], [-0.94, 3.99, 36.21], [1.05, 0.55, 33.24], [-0.88, 4.04, 30.27], [1.12, 0.7, 27.23]], "relaxed_positions_A": [[-0.0, 0.94, 7.03], [2.18, 4.71, 7.02], [-2.18, 4.71, 7.02], [2.98, 1.72, 7.18], [2.99, 3.47, 7.91], [1.47, 0.85, 7.92], [4.5, 0.85, 7.92], [-0.0, 1.65, 8.58], [1.56, 4.35, 8.58], [-1.56, 4.35, 8.57], [-0.0, 3.45, 9.13], [2.99, 4.09, 9.61], [0.93, 0.54, 9.61], [5.04, 0.54, 9.62], [2.99, 2.81, 10.78], [2.04, 1.18, 10.78], [3.93, 1.18, 10.78], [0.0, 3.45, 11.35], [2.99, 0.11, 11.83], [4.38, 2.53, 11.83], [1.59, 2.53, 11.83], [2.99, 3.33, 12.5], [1.59, 0.92, 12.5], [4.38, 0.92, 12.5], [0.0, 0.0, 13.01], [2.99, 0.64, 13.55], [3.92, 2.27, 13.55], [2.05, 2.27, 13.55], [0.0, 4.53, 14.71], [-0.94, 2.91, 14.71], [0.94, 2.91, 14.71], [0.0, 0.0, 15.25], [0.0, 1.84, 15.76], [1.39, 4.25, 15.76], [-1.39, 4.25, 15.76], [0.0, 5.06, 16.44], [-1.39, 2.64, 16.44], [1.39, 2.64, 16.44], [2.99, 1.72, 16.95], [0.0, 2.37, 17.49], [0.94, 3.99, 17.49], [-0.94, 3.99, 17.49], [0.0, 1.08, 18.65], [2.05, 4.63, 18.65], [-2.05, 4.63, 18.65], [2.99, 1.72, 19.19], [2.99, 3.56, 19.7], [1.39, 0.81, 19.7], [4.58, 0.81, 19.7], [0.0, 1.61, 20.37], [1.59, 4.37, 20.37], [-1.59, 4.37, 20.37], [0.0, 3.45, 20.88], [2.98, 4.08, 21.42], [0.93, 0.54, 21.44], [5.03, 0.54, 21.42], [2.97, 2.79, 22.57], [2.03, 1.18, 22.62], [3.9, 1.17, 22.57], [0.01, 3.45, 23.12], [2.98, 0.11, 23.68], [4.39, 2.53, 23.58], [1.59, 2.54, 23.67], [3.01, 3.36, 24.26], [1.59, 0.93, 24.36], [4.41, 0.92, 24.27], [5.95, -0.01, 24.83], [3.03, 0.76, 25.4], [3.99, 2.29, 25.25], [2.17, 2.27, 25.39], [4.03, 2.21, 38.7], [5.02, 0.49, 35.85], [4.03, 2.23, 32.88], [5.03, 0.43, 30.1], [3.79, 2.27, 27.63], [1.04, 3.94, 38.7], [2.03, 2.22, 35.85], [1.04, 3.95, 32.88], [1.96, 2.25, 30.24], [0.85, 3.99, 26.92], [1.04, 0.49, 38.7], [-0.95, 3.94, 35.85], [1.04, 0.5, 32.88], [-0.9, 4.01, 30.09], [1.05, 0.66, 27.22]], "largest_force_eV_per_A": 0.07}, "run_times": ["structure search with the learned potential PET-MAD and D3 (85 atoms): 136 s on 16 vCPUs (Intel Xeon).", "r²SCAN+rVV10 potentials and edges of a bulk crystal in our DFT code (14 atoms): 3 s on 16 vCPUs (AMD EPYC).", "HSE06 band edges of a bulk crystal in our DFT code (14 atoms): 8 s on 16 vCPUs (AMD EPYC).", "r²SCAN+rVV10 relaxation of a slab in our DFT code, 3 runs (15 to 85 atoms): 36 to 285 s each on 16 vCPUs (AMD EPYC, Intel Xeon).", "r²SCAN+rVV10 single point of a slab in our DFT code, 3 runs (15 to 85 atoms): 25 to 86 s each on 16 vCPUs (AMD EPYC, Intel Xeon)."]}